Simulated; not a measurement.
{"formula": "Zr2Ti3Ga4", "space_group": "P2_1/c", "property": "magnetic ground state among collinear orders", "method": {"name": "r²SCAN", "program": "dft", "known_error": "On metals with no moment on V to Ni or in an f shell in our tests, it told rightly whether a magnet has a net moment or is an antiferromagnet in 4 of 7, gave moments to 7 of 18 that have no magnetic order, and made weak magnets' moments several times too large. Its competing phases and elements may have used any of our builds. Put on one zero, their energies agreed within 0.13 meV per atom in nine of ten, but about one magnetic run in fifty ended in another state."}, "notes": ["The moments are spins alone, and a site's is that within a sphere whose radius is about 0.4 of its atom's shortest bond.", "A label such as Ti1 counts that element's sites, in the structure's order.", "r²SCAN can give a metal moments that are too large, or that the real one lacks, and can choose the wrong order."], "caution": "Some of these results are doubtful; see the notes after them.", "values": {"magnetic_order": "antiferromagnetic", "kind_of_order_is_decided_in_this_method": false, "net_moment_μB_per_formula_unit": 0.0, "site_moments_μB": {"Zr": [0.05, -0.05], "Ti1": [0.93, -0.93], "Ti2": [0.3, -0.3]}, "list_of_orders": [{"order": "the ground state's order (spins opposed in all of the Ti2–Ti2 pairs at 4.72 Å, none at 4.76 Å, none of the Ti1–Ti1 pairs at 4.89 Å and half at 7.02 Å)", "energy_meV_per_magnetic_atom": -2.4}, {"order": "parallel spins", "energy_meV_per_magnetic_atom": 0}, {"order": "spins opposed in half of the Ti1–Ti1 pairs at 4.89 Å and half at 7.02 Å (0.4 to 0.8 μB on only 2/3 of the Ti)", "energy_meV_per_magnetic_atom": 32}]}, "structure": {"cell": {"a": 7.031, "b": 7.018, "c": 6.822, "beta": 109.64}, "sites": [["Zr", "4e", 0.309, 0.168, 0.4325], ["Ti", "2a", 0, 0, 0], ["Ti", "4e", 0.2482, 0.6817, 0.2549], ["Ga", "4e", 0.012, 0.1274, 0.6327], ["Ga", "4e", 0.424, 0.5369, 0.6443]], "relaxed_in": "r²SCAN", "starting_structure": "a guess, made by putting other elements into another crystal's structure, and relaxing or resizing it with learned potentials"}, "ground_state": {"method": "r²SCAN", "program": "dft", "energy_above_hull_meV_per_atom": 0}, "notes_on_the_results": {"notes": ["By their coarse meshes of k-points, the list's energies can be several meV off.", "The magnetic order is undecided, since the lowest states are too close to rank with confidence. One of them has a net moment of 2.5 μB per formula unit, and the values are for another. Spins are parallel out to 6.82 Å, and opposed in half of the Ti1–Ti1 pairs at 7.02 Å and in all at 7.57 Å. That leaves out the Ti atoms with smaller moments. The spins form alternating (100) layers, 6.6 Å apart.", "This is the lowest state found from 20 collinear starts. The list's distances and energies, per magnetic atom, are from rougher runs with fewer k-points, on the structure relaxed from parallel spins. With the full k-points, and relaxed only where that promised a gain, this state lies 3.8 meV per magnetic atom below parallel spins. Relaxing this order promised next to no gain, so its structure is the one to which the parallel start relaxed. The list leaves out further states, from +61 up. The atoms that count as magnetic here are 1/3 of the Ti."]}}